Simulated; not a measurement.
{"series": "Adsorption of H2O2 on H-ended Si", "what_changes": "the face", "about": "These values are gathered from the members' own records, and the series may have further members that aren't given here. A pair of members is compared in the methods that have both. The methods disagree on it if two put it in opposite orders, each by more than any stated margin, and it's otherwise too close to tell if one is within that margin. Signs are counted likewise. A percentage is null where the mean size is within the margin. Agreement between methods doesn't show that they're right.", "quantities": [{"quantity": "adsorption energy, in eV", "methods_and_checks": ["Plane-wave PAW DFT, with one adsorbate in a periodic slab's cell. A learned potential proposed the poses, r²SCAN+rVV10 relaxed the best, and the other functionals took its lowest structure, which they relaxed again on metals and left as it was elsewhere, so another form may be lower in them. Each value is for the lowest structure found in which the adsorbate stays whole, counted from the clean slab and the free adsorbate, and is negative for binding. A member that reacted in every start, or in effect in its lowest structure, is missing. Reactions weren't searched for and no barrier was calculated, so a member with no remark on a lower product may be only metastable too. Members can also differ in their cell, as each one's coverage shows, and unlike surfaces in their slab's thickness and in how fully they're ended."], "members": [{"member": "Si(100)-(2×1), with one H on each dimer atom", "note": "0.8 per nm²; no bond to the surface; the search also met a lower product of a reaction, at -5.41 eV in r²SCAN+rVV10; its class is unchecked against measurements", "r²SCAN+rVV10": -0.31, "rev-vdW-DF2": -0.27, "RPBE-D3": -0.21, "HSE06-D3": -0.27, "ωB97M-V": -0.3}, {"member": "Si(110), with one H on each top Si atom", "note": "0.8 per nm²; no bond to the surface; the search also met a lower product of a reaction, at -4.45 eV in r²SCAN+rVV10; its class is unchecked against measurements", "r²SCAN+rVV10": -0.23, "rev-vdW-DF2": -0.19, "RPBE-D3": -0.18, "HSE06-D3": -0.19, "ωB97M-V": -0.21}, {"member": "Si(111), with one H on each top Si atom", "note": "0.9 per nm²; no bond to the surface; the search also met a lower product of a reaction, at -4.33 eV in r²SCAN+rVV10; its class is unchecked against measurements", "r²SCAN+rVV10": -0.2, "rev-vdW-DF2": -0.17, "RPBE-D3": -0.13, "HSE06-D3": -0.17, "ωB97M-V": -0.2}], "agreement": {"margin": 0.05, "all methods": {"on_each_member's_sign": {"agree": 3, "disagree": 0}, "on_each_pair's_order": {"agree": 1, "disagree": 0, "too_close_to_tell": 2}}, "rev-vdW-DF2 against r²SCAN+rVV10": {"on_each_member's_sign": {"agree": 3, "disagree": 0}, "on_each_pair's_order": {"agree": 2, "disagree": 0, "too_close_to_tell": 1}, "mean_difference": 0.0367, "mean_absolute_difference_as_percent_of_the_mean_size": 14.9, "mean_absolute_difference_in_changes_between_members_as_percent_of_their_mean_size": 9.1}, "RPBE-D3 against r²SCAN+rVV10": {"on_each_member's_sign": {"agree": 3, "disagree": 0}, "on_each_pair's_order": {"agree": 1, "disagree": 0, "too_close_to_tell": 2}, "mean_difference": 0.0733, "mean_absolute_difference_as_percent_of_the_mean_size": 29.7, "mean_absolute_difference_in_changes_between_members_as_percent_of_their_mean_size": 45.5}, "HSE06-D3 against r²SCAN+rVV10": {"on_each_member's_sign": {"agree": 3, "disagree": 0}, "on_each_pair's_order": {"agree": 2, "disagree": 0, "too_close_to_tell": 1}, "mean_difference": 0.0367, "mean_absolute_difference_as_percent_of_the_mean_size": 14.9, "mean_absolute_difference_in_changes_between_members_as_percent_of_their_mean_size": 9.1}, "ωB97M-V against r²SCAN+rVV10": {"on_each_member's_sign": {"agree": 3, "disagree": 0}, "on_each_pair's_order": {"agree": 2, "disagree": 0, "too_close_to_tell": 1}, "mean_difference": 0.01, "mean_absolute_difference_as_percent_of_the_mean_size": 4.1, "mean_absolute_difference_in_changes_between_members_as_percent_of_their_mean_size": 18.2}}}]}